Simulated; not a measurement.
{"series": "Reactions of BCl3 in the gas: exchange at B–Cl", "what_changes": "the other molecule", "about": "These values are gathered from the members' own records, and the series may have further members that aren't given here. A pair of members is compared in the methods that have both. The methods disagree on it if two put it in opposite orders, each by more than any stated margin, and it's otherwise too close to tell if one is within that margin. Signs are counted likewise. A percentage is null where the mean size is within the margin. Agreement between methods doesn't show that they're right.", "quantities": [{"quantity": "the reaction's enthalpy at 298 K, in kJ/mol", "methods_and_checks": ["Single points in def2-TZVPD in PySCF, on ωB97X-D3(BJ) structures (or in a few cases ωB97X-V's) that the learned potential OrbMol-v2 proposed, with harmonic thermal terms. Each is one reaction of free molecules in the gas, which was listed by rule, and the pair may react faster in another way. Against measurements on small molecules, ωB97M-V missed three of our five marks. Its reaction enthalpies are off by 7 kJ/mol on average (8%) in 27 cases with no transition metal, which passed, and by 20 (24%) in 14 with one, which missed. Its 16 rates of abstraction are off threefold on average, which passed. Its 12 other rates are off twentyfold, and their changes between like cases by 106%, which missed. The worst are its only two of transition metals: Ti(NMe2)4 with NH3 is ten million times too slow, for no known reason, and Fe(CO)4 with H2, which changes spin, 20,000 times too fast. Its 20 activation energies are off by 7 kJ/mol (42%), which missed. In that order CCSD(T), which lacks that Ti case, is off by 6%, 16%, elevenfold, eightfold and 21%. Four more cases have no calculated rate. Nearly all the rates are of silanes and germanes, and none is of Mo, W, Ru, Rh or Ir, nor of an exchange between centres, a silylation, an addition to an oxo or a transfer of O."], "members": [{"member": "BCl3 + (CH3)2NNH2 → BCl2NHN(CH3)2 + HCl", "ωB97M-V": -58.3, "PW6B95-D3(BJ)": -56.2, "PBE0-D3(BJ)": -56.3, "r²SCAN-D4": -54.3}, {"member": "BCl3 + (CH3)3CNH2 → BCl2NHC(CH3)3 + HCl", "ωB97M-V": -57.7, "PW6B95-D3(BJ)": -56.2, "PBE0-D3(BJ)": -54.9, "r²SCAN-D4": -51.5}, {"member": "BCl3 + Al(C2H5)3 → BCl2CH2CH3 + Al(C2H5)2Cl", "note": "Its own record has doubts.", "ωB97M-V": -126.7, "PW6B95-D3(BJ)": -125.5, "PBE0-D3(BJ)": -124.8, "r²SCAN-D4": -126.2}, {"member": "BCl3 + Al(CH3)3 → BCl2CH3 + Al(CH3)2Cl", "note": "Its own record has doubts.", "ωB97M-V": -114.2, "PW6B95-D3(BJ)": -113.2, "PBE0-D3(BJ)": -113.0, "r²SCAN-D4": -114.0}, {"member": "BCl3 + Al(N(CH3)2)3 → BCl2N(CH3)2 + Al(N(CH3)2)2Cl", "note": "Its own record has doubts.", "ωB97M-V": -148.7, "PW6B95-D3(BJ)": -148.7, "PBE0-D3(BJ)": -149.3, "r²SCAN-D4": -146.1}, {"member": "BCl3 + AlH(CH3)2 → BHCl2 + Al(CH3)2Cl", "note": "Its own record has doubts.", "ωB97M-V": -98.9, "PW6B95-D3(BJ)": -99.3, "PBE0-D3(BJ)": -96.7, "r²SCAN-D4": -99.0}, {"member": "BCl3 + AlH3 → BHCl2 + AlH2Cl", "note": "Its own record has doubts.", "ωB97M-V": -89.5, "PW6B95-D3(BJ)": -90.2, "PBE0-D3(BJ)": -87.2, "r²SCAN-D4": -89.9}, {"member": "BCl3 + AlI3 → BCl2I + AlClI2", "note": "Its own record has doubts.", "ωB97M-V": 18.3, "PW6B95-D3(BJ)": 19.7, "PBE0-D3(BJ)": 20.2, "r²SCAN-D4": 16.7}, {"member": "BCl3 + BH3 → BHCl2 + BH2Cl", "note": "Its own record has doubts.", "ωB97M-V": -25.3, "PW6B95-D3(BJ)": -28.5, "PBE0-D3(BJ)": -26.9, "r²SCAN-D4": -25.9}, {"member": "BCl3 + CH3C(O)OH → BCl2OC(CH3)(O) + HCl", "note": "Its own record has doubts.", "ωB97M-V": -18.9, "PW6B95-D3(BJ)": -16.3, "PBE0-D3(BJ)": -11.7, "r²SCAN-D4": -15.0}, {"member": "BCl3 + CH3CH(CH3)OH → BCl2OCH(CH3)2 + HCl", "ωB97M-V": -72.2, "PW6B95-D3(BJ)": -70.2, "PBE0-D3(BJ)": -66.1, "r²SCAN-D4": -68.8}, {"member": "BCl3 + CH3CH2OH → BCl2OCH2CH3 + HCl", "ωB97M-V": -71.0, "PW6B95-D3(BJ)": -69.0, "PBE0-D3(BJ)": -64.9, "r²SCAN-D4": -68.0}, {"member": "BCl3 + CH3OH → BCl2OCH3 + HCl", "ωB97M-V": -69.7, "PW6B95-D3(BJ)": -67.4, "PBE0-D3(BJ)": -63.2, "r²SCAN-D4": -66.9}, {"member": "BCl3 + CH3SH → BCl2SCH3 + HCl", "ωB97M-V": -3.3, "PW6B95-D3(BJ)": -5.6, "PBE0-D3(BJ)": -7.7, "r²SCAN-D4": -7.0}, {"member": "BCl3 + H2O2 → BCl2OOH + HCl", "ωB97M-V": -49.2, "PW6B95-D3(BJ)": -48.2, "PBE0-D3(BJ)": -44.2, "r²SCAN-D4": -51.2}, {"member": "BCl3 + HBr → BBrCl2 + HCl", "ωB97M-V": 12.4, "PW6B95-D3(BJ)": 11.7, "PBE0-D3(BJ)": 10.8, "r²SCAN-D4": 12.0}, {"member": "BCl3 + HCOOH → BCl2OCHO + HCl", "note": "Its own record has doubts.", "ωB97M-V": -15.5, "PW6B95-D3(BJ)": -13.8, "PBE0-D3(BJ)": -9.4, "r²SCAN-D4": -11.4}, {"member": "BCl3 + HI → BCl2I + HCl", "ωB97M-V": 30.4, "PW6B95-D3(BJ)": 27.7, "PBE0-D3(BJ)": 25.8, "r²SCAN-D4": 28.5}, {"member": "BCl3 + HN(CH3)2 → BCl2N(CH3)2 + HCl", "note": "Its own record has doubts.", "ωB97M-V": -68.0, "PW6B95-D3(BJ)": -66.7, "PBE0-D3(BJ)": -65.6, "r²SCAN-D4": -63.6}, {"member": "BCl3 + N2H4 → BCl2NHNH2 + HCl", "ωB97M-V": -63.9, "PW6B95-D3(BJ)": -62.1, "PBE0-D3(BJ)": -61.9, "r²SCAN-D4": -61.6}, {"member": "BCl3 + NH3 → BCl2NH2 + HCl", "ωB97M-V": -55.1, "PW6B95-D3(BJ)": -53.1, "PBE0-D3(BJ)": -52.5, "r²SCAN-D4": -51.0}, {"member": "BCl3 + PH3 → BCl2PH2 + HCl", "ωB97M-V": 61.5, "PW6B95-D3(BJ)": 59.7, "PBE0-D3(BJ)": 54.5, "r²SCAN-D4": 58.0}, {"member": "BCl3 + Si(CH3)3(N(CH3)2) → BCl2N(CH3)2 + SiCl(CH3)3", "note": "Its own record has doubts.", "ωB97M-V": -123.1, "PW6B95-D3(BJ)": -125.6, "PBE0-D3(BJ)": -124.6, "r²SCAN-D4": -122.6}, {"member": "BCl3 + Si2Cl6 → BCl2SiCl3 + SiCl4", "ωB97M-V": -4.6, "PW6B95-D3(BJ)": 1.2, "PBE0-D3(BJ)": 3.8, "r²SCAN-D4": 0.1}, {"member": "BCl3 + Si2H6 → BCl2SiH3 + SiH3Cl", "ωB97M-V": 1.4, "PW6B95-D3(BJ)": 5.4, "PBE0-D3(BJ)": 9.0, "r²SCAN-D4": 7.9}, {"member": "BCl3 + Si2H6 → BHCl2 + SiH3SiH2Cl", "ωB97M-V": -12.2, "PW6B95-D3(BJ)": -12.1, "PBE0-D3(BJ)": -9.8, "r²SCAN-D4": -8.4}, {"member": "BCl3 + SiH(CH3)3 → BHCl2 + SiCl(CH3)3", "ωB97M-V": -42.3, "PW6B95-D3(BJ)": -40.3, "PBE0-D3(BJ)": -39.2, "r²SCAN-D4": -39.0}, {"member": "BCl3 + SiH2Cl2 → BCl2SiHCl2 + HCl", "ωB97M-V": 92.7, "PW6B95-D3(BJ)": 90.5, "PBE0-D3(BJ)": 84.9, "r²SCAN-D4": 91.6}, {"member": "BCl3 + SiH2Cl2 → BHCl2 + SiHCl3", "ωB97M-V": -21.3, "PW6B95-D3(BJ)": -20.4, "PBE0-D3(BJ)": -18.5, "r²SCAN-D4": -19.1}, {"member": "BCl3 + SiH2I2 → BCl2I + SiH2ClI", "ωB97M-V": 14.8, "PW6B95-D3(BJ)": 15.7, "PBE0-D3(BJ)": 16.6, "r²SCAN-D4": 14.4}, {"member": "BCl3 + SiH3N(CH3)2 → BCl2N(CH3)2 + SiH3Cl", "note": "Its own record has doubts.", "ωB97M-V": -107.6, "PW6B95-D3(BJ)": -108.9, "PBE0-D3(BJ)": -107.6, "r²SCAN-D4": -105.9}, {"member": "BCl3 + SiH4 → BCl2SiH3 + HCl", "ωB97M-V": 94.2, "PW6B95-D3(BJ)": 92.4, "PBE0-D3(BJ)": 86.8, "r²SCAN-D4": 93.4}, {"member": "BCl3 + SiH4 → BHCl2 + SiH3Cl", "ωB97M-V": -13.2, "PW6B95-D3(BJ)": -13.0, "PBE0-D3(BJ)": -10.8, "r²SCAN-D4": -9.8}, {"member": "BCl3 + SiHCl3 → BCl2SiCl3 + HCl", "ωB97M-V": 90.4, "PW6B95-D3(BJ)": 88.3, "PBE0-D3(BJ)": 82.7, "r²SCAN-D4": 89.4}, {"member": "BCl3 + Zn(C2H5)2 → BCl2CH2CH3 + Zn(C2H5)Cl", "ωB97M-V": -114.2, "PW6B95-D3(BJ)": -113.3, "PBE0-D3(BJ)": -113.1, "r²SCAN-D4": -111.6}], "agreement": {"margin": 4.0, "all methods": {"on_each_member's_sign": {"agree": 32, "disagree": 0, "too_close_to_tell": 3}, "on_each_pair's_order": {"agree": 559, "disagree": 0, "too_close_to_tell": 36}}, "PW6B95-D3(BJ) against ωB97M-V": {"on_each_member's_sign": {"agree": 32, "disagree": 0, "too_close_to_tell": 3}, "on_each_pair's_order": {"agree": 571, "disagree": 0, "too_close_to_tell": 24}, "mean_difference": 0.486, "mean_absolute_difference_as_percent_of_the_mean_size": 2.9, "mean_absolute_difference_in_changes_between_members_as_percent_of_their_mean_size": 3.1}, "PBE0-D3(BJ) against ωB97M-V": {"on_each_member's_sign": {"agree": 32, "disagree": 0, "too_close_to_tell": 3}, "on_each_pair's_order": {"agree": 562, "disagree": 0, "too_close_to_tell": 33}, "mean_difference": 1.25, "mean_absolute_difference_as_percent_of_the_mean_size": 6.4, "mean_absolute_difference_in_changes_between_members_as_percent_of_their_mean_size": 6.7}, "r²SCAN-D4 against ωB97M-V": {"on_each_member's_sign": {"agree": 32, "disagree": 0, "too_close_to_tell": 3}, "on_each_pair's_order": {"agree": 567, "disagree": 0, "too_close_to_tell": 28}, "mean_difference": 1.51, "mean_absolute_difference_as_percent_of_the_mean_size": 4.3, "mean_absolute_difference_in_changes_between_members_as_percent_of_their_mean_size": 4.2}}}, {"quantity": "the enthalpy of the fastest path's highest saddle over the free reactants at 298 K, in kJ/mol", "methods_and_checks": ["Single points in def2-TZVPD in PySCF, on ωB97X-D3(BJ) structures (or in a few cases ωB97X-V's) that the learned potential OrbMol-v2 proposed, with harmonic thermal terms. Each is one reaction of free molecules in the gas, which was listed by rule, and the pair may react faster in another way. Against measurements on small molecules, ωB97M-V missed three of our five marks. Its reaction enthalpies are off by 7 kJ/mol on average (8%) in 27 cases with no transition metal, which passed, and by 20 (24%) in 14 with one, which missed. Its 16 rates of abstraction are off threefold on average, which passed. Its 12 other rates are off twentyfold, and their changes between like cases by 106%, which missed. The worst are its only two of transition metals: Ti(NMe2)4 with NH3 is ten million times too slow, for no known reason, and Fe(CO)4 with H2, which changes spin, 20,000 times too fast. Its 20 activation energies are off by 7 kJ/mol (42%), which missed. In that order CCSD(T), which lacks that Ti case, is off by 6%, 16%, elevenfold, eightfold and 21%. Four more cases have no calculated rate. Nearly all the rates are of silanes and germanes, and none is of Mo, W, Ru, Rh or Ir, nor of an exchange between centres, a silylation, an addition to an oxo or a transfer of O."], "members": [{"member": "BCl3 + (CH3)2NNH2 → BCl2NHN(CH3)2 + HCl", "ωB97M-V": 9.3, "PW6B95-D3(BJ)": 14.2, "PBE0-D3(BJ)": -0.2, "r²SCAN-D4": -2.5}, {"member": "BCl3 + (CH3)3CNH2 → BCl2NHC(CH3)3 + HCl", "ωB97M-V": 1.5, "PW6B95-D3(BJ)": 6.0, "PBE0-D3(BJ)": -7.6, "r²SCAN-D4": -7.2}, {"member": "BCl3 + Al(C2H5)3 → BCl2CH2CH3 + Al(C2H5)2Cl", "note": "Its own record has doubts.", "ωB97M-V": -5.8, "PW6B95-D3(BJ)": -9.2, "PBE0-D3(BJ)": -9.3, "r²SCAN-D4": -8.5}, {"member": "BCl3 + Al(CH3)3 → BCl2CH3 + Al(CH3)2Cl", "note": "Its own record has doubts.", "ωB97M-V": -0.2, "PW6B95-D3(BJ)": -1.8, "PBE0-D3(BJ)": -4.5, "r²SCAN-D4": -4.2}, {"member": "BCl3 + Al(N(CH3)2)3 → BCl2N(CH3)2 + Al(N(CH3)2)2Cl", "note": "Its own record has doubts.", "ωB97M-V": -176.6, "PW6B95-D3(BJ)": -171.6, "PBE0-D3(BJ)": -173.4, "r²SCAN-D4": -167.7}, {"member": "BCl3 + AlH(CH3)2 → BHCl2 + Al(CH3)2Cl", "note": "Its own record has doubts.", "ωB97M-V": -111.1, "PW6B95-D3(BJ)": -114.0, "PBE0-D3(BJ)": -114.5, "r²SCAN-D4": -115.9}, {"member": "BCl3 + AlI3 → BCl2I + AlClI2", "note": "Its own record has doubts.", "ωB97M-V": -6.0, "PW6B95-D3(BJ)": -8.7, "PBE0-D3(BJ)": -11.4, "r²SCAN-D4": -4.1}, {"member": "BCl3 + BH3 → BHCl2 + BH2Cl", "note": "Its own record has doubts.", "ωB97M-V": -7.8, "PW6B95-D3(BJ)": -11.4, "PBE0-D3(BJ)": -16.6, "r²SCAN-D4": -14.9}, {"member": "BCl3 + CH3C(O)OH → BCl2OC(CH3)(O) + HCl", "note": "Its own record has doubts.", "ωB97M-V": -20.0, "PW6B95-D3(BJ)": -15.3, "PBE0-D3(BJ)": -25.2, "r²SCAN-D4": -31.2}, {"member": "BCl3 + CH3CH(CH3)OH → BCl2OCH(CH3)2 + HCl", "ωB97M-V": 12.8, "PW6B95-D3(BJ)": 17.4, "PBE0-D3(BJ)": 7.5, "r²SCAN-D4": 2.1}, {"member": "BCl3 + CH3CH2OH → BCl2OCH2CH3 + HCl", "ωB97M-V": 15.7, "PW6B95-D3(BJ)": 20.4, "PBE0-D3(BJ)": 10.6, "r²SCAN-D4": 4.3}, {"member": "BCl3 + CH3OH → BCl2OCH3 + HCl", "ωB97M-V": 19.1, "PW6B95-D3(BJ)": 23.7, "PBE0-D3(BJ)": 14.2, "r²SCAN-D4": 7.7}, {"member": "BCl3 + CH3SH → BCl2SCH3 + HCl", "ωB97M-V": 66.4, "PW6B95-D3(BJ)": 61.1, "PBE0-D3(BJ)": 44.2, "r²SCAN-D4": 43.0}, {"member": "BCl3 + H2O2 → BCl2OOH + HCl", "ωB97M-V": 48.0, "PW6B95-D3(BJ)": 50.8, "PBE0-D3(BJ)": 40.1, "r²SCAN-D4": 30.5}, {"member": "BCl3 + HBr → BBrCl2 + HCl", "ωB97M-V": 96.3, "PW6B95-D3(BJ)": 91.2, "PBE0-D3(BJ)": 76.2, "r²SCAN-D4": 76.1}, {"member": "BCl3 + HCOOH → BCl2OCHO + HCl", "note": "Its own record has doubts.", "ωB97M-V": -9.2, "PW6B95-D3(BJ)": -4.7, "PBE0-D3(BJ)": -14.9, "r²SCAN-D4": -20.5}, {"member": "BCl3 + HI → BCl2I + HCl", "ωB97M-V": 108.7, "PW6B95-D3(BJ)": 98.9, "PBE0-D3(BJ)": 83.2, "r²SCAN-D4": 84.2}, {"member": "BCl3 + HN(CH3)2 → BCl2N(CH3)2 + HCl", "note": "Its own record has doubts.", "ωB97M-V": -9.3, "PW6B95-D3(BJ)": -2.4, "PBE0-D3(BJ)": -15.6, "r²SCAN-D4": -18.0}, {"member": "BCl3 + N2H4 → BCl2NHNH2 + HCl", "ωB97M-V": 1.6, "PW6B95-D3(BJ)": 5.8, "PBE0-D3(BJ)": -8.5, "r²SCAN-D4": -13.0}, {"member": "BCl3 + NH3 → BCl2NH2 + HCl", "ωB97M-V": 16.5, "PW6B95-D3(BJ)": 19.2, "PBE0-D3(BJ)": 4.8, "r²SCAN-D4": 3.5}, {"member": "BCl3 + PH3 → BCl2PH2 + HCl", "ωB97M-V": 137.8, "PW6B95-D3(BJ)": 128.2, "PBE0-D3(BJ)": 107.7, "r²SCAN-D4": 110.1}, {"member": "BCl3 + Si(CH3)3(N(CH3)2) → BCl2N(CH3)2 + SiCl(CH3)3", "note": "Its own record has doubts.", "ωB97M-V": -4.6, "PW6B95-D3(BJ)": -2.8, "PBE0-D3(BJ)": -4.4, "r²SCAN-D4": 2.3}, {"member": "BCl3 + Si2Cl6 → BCl2SiCl3 + SiCl4", "ωB97M-V": 234.9, "PW6B95-D3(BJ)": 218.6, "PBE0-D3(BJ)": 224.1, "r²SCAN-D4": 235.2}, {"member": "BCl3 + Si2H6 → BCl2SiH3 + SiH3Cl", "ωB97M-V": 149.0, "PW6B95-D3(BJ)": 139.3, "PBE0-D3(BJ)": 139.3, "r²SCAN-D4": 151.2}, {"member": "BCl3 + Si2H6 → BHCl2 + SiH3SiH2Cl", "ωB97M-V": 92.7, "PW6B95-D3(BJ)": 86.9, "PBE0-D3(BJ)": 82.5, "r²SCAN-D4": 91.3}, {"member": "BCl3 + SiH(CH3)3 → BHCl2 + SiCl(CH3)3", "ωB97M-V": 57.1, "PW6B95-D3(BJ)": 55.3, "PBE0-D3(BJ)": 47.4, "r²SCAN-D4": 54.6}, {"member": "BCl3 + SiH2Cl2 → BCl2SiHCl2 + HCl", "ωB97M-V": 187.7, "PW6B95-D3(BJ)": 178.3, "PBE0-D3(BJ)": 158.8, "r²SCAN-D4": 162.2}, {"member": "BCl3 + SiH2Cl2 → BHCl2 + SiHCl3", "ωB97M-V": 93.4, "PW6B95-D3(BJ)": 86.3, "PBE0-D3(BJ)": 77.7, "r²SCAN-D4": 83.5}, {"member": "BCl3 + SiH2I2 → BCl2I + SiH2ClI", "ωB97M-V": 122.8, "PW6B95-D3(BJ)": 114.8, "PBE0-D3(BJ)": 108.1, "r²SCAN-D4": 118.0}, {"member": "BCl3 + SiH3N(CH3)2 → BCl2N(CH3)2 + SiH3Cl", "note": "Its own record has doubts.", "ωB97M-V": -29.5, "PW6B95-D3(BJ)": -27.2, "PBE0-D3(BJ)": -31.5, "r²SCAN-D4": -25.2}, {"member": "BCl3 + SiH4 → BCl2SiH3 + HCl", "ωB97M-V": 187.6, "PW6B95-D3(BJ)": 177.9, "PBE0-D3(BJ)": 158.9, "r²SCAN-D4": 161.2}, {"member": "BCl3 + SiH4 → BHCl2 + SiH3Cl", "ωB97M-V": 96.8, "PW6B95-D3(BJ)": 90.7, "PBE0-D3(BJ)": 84.5, "r²SCAN-D4": 92.5}, {"member": "BCl3 + SiHCl3 → BCl2SiCl3 + HCl", "ωB97M-V": 194.7, "PW6B95-D3(BJ)": 184.9, "PBE0-D3(BJ)": 165.8, "r²SCAN-D4": 169.4}, {"member": "BCl3 + Zn(C2H5)2 → BCl2CH2CH3 + Zn(C2H5)Cl", "ωB97M-V": 13.1, "PW6B95-D3(BJ)": 10.5, "PBE0-D3(BJ)": 10.1, "r²SCAN-D4": 7.6}], "agreement": {"margin": 4.0, "all methods": {"on_each_member's_sign": {"agree": 26, "disagree": 2, "too_close_to_tell": 6}, "on_each_pair's_order": {"agree": 501, "disagree": 20, "too_close_to_tell": 40}}, "PW6B95-D3(BJ) against ωB97M-V": {"on_each_member's_sign": {"agree": 29, "disagree": 0, "too_close_to_tell": 5}, "on_each_pair's_order": {"agree": 522, "disagree": 0, "too_close_to_tell": 39}, "mean_difference": -2.12, "mean_absolute_difference_as_percent_of_the_mean_size": 8.0, "mean_absolute_difference_in_changes_between_members_as_percent_of_their_mean_size": 7.3}, "PBE0-D3(BJ) against ωB97M-V": {"on_each_member's_sign": {"agree": 30, "disagree": 0, "too_close_to_tell": 4}, "on_each_pair's_order": {"agree": 517, "disagree": 1, "too_close_to_tell": 43}, "mean_difference": -11.0, "mean_absolute_difference_as_percent_of_the_mean_size": 16.3, "mean_absolute_difference_in_changes_between_members_as_percent_of_their_mean_size": 10.2}, "r²SCAN-D4 against ωB97M-V": {"on_each_member's_sign": {"agree": 27, "disagree": 0, "too_close_to_tell": 7}, "on_each_pair's_order": {"agree": 506, "disagree": 11, "too_close_to_tell": 44}, "mean_difference": -9.58, "mean_absolute_difference_as_percent_of_the_mean_size": 16.0, "mean_absolute_difference_in_changes_between_members_as_percent_of_their_mean_size": 11.8}}}]}